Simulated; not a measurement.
{"formula": "AgMgP2O7", "space_group": "C2", "property": "orbital make-up of the electronic states", "method": {"name": "r²SCAN, with Löwdin's projections of the states", "program": "our DFT code", "known_error": "In our tests on 61 crystals, our DFT code and VASP agreed within 0.05 eV on a centre and 1 point on a share nine times in ten, but another choice of orbitals often changes a share by 10 to 60% of itself, and typically moves a centre by 0.1 eV, or by 0.3 for an early metal's d and 0.7 for a metal's p."}, "notes": ["Our DFT code projects the states on free atoms' orbitals, made orthogonal by Löwdin's method, and our own script averages over energy, so counts and shares are approximate.", "A shell's centre is the mean energy of the middle 80% of its filled states, over all its element's atoms, and its marks are the means around their 10% and 90% points. Its count includes its share of the bonds, so a formally empty shell has one too.", "What a shell has below the lowest energy that is counted, as in the 2s bands of N, O and F, is left out, so its count can be short.", "Energies are from the valence-band top, and states are counted down to −12 eV. A shell may have gaps between its marks, so its centre is a mean and needn't be a level. Weight in a distant band can pull a mark far out, and the centre too.", "The shares of the highest filled and the lowest empty state are means over any states that are degenerate with them. Those within 0.3 eV can differ, since a flatter band nearby can outweigh that state.", "The rest of the states lies in shells that aren't named, such as most elements' outer s, or in no orbital, as between the atoms. Most metals' empty p shells aren't projected on, so their neighbours' counts and shares take in part of that weight.", "The remaining notes are on the crystal's structure and ground state.", "r²SCAN can choose the wrong magnetic order, or give one to a crystal that really has none."], "caution": "The crystal's structure or ground state is in some doubt; see the notes after the results.", "structure": {"cell": {"a": 6.718, "b": 8.455, "c": 4.556, "beta": 104.14}, "sites": [["Ag", "2a", 0, 0, 0], ["Mg", "2a", 0, 0.6193, 0], ["P", "4c", 0.2033, 0.2958, 0.4123], ["O", "2b", 0, 0.2341, 0.5], ["O", "4c", 0.1323, 0.8003, 0.2883], ["O", "4c", 0.1698, 0.4532, 0.2589], ["O", "4c", 0.2457, 0.1609, 0.2095]], "relaxed_in": "r²SCAN", "starting_structure": "a guess, made by putting other elements into another crystal's structure, and relaxing or resizing it with learned potentials"}, "values": {"filled_shells": {"Ag 4d": {"electrons_per_atom": 9.4, "centre_eV": -2.45, "lower_mark_eV": -4.8, "upper_mark_eV": -0.7}, "P 3p": {"electrons_per_atom": 1.1, "centre_eV": -5.61, "lower_mark_eV": -9.3, "upper_mark_eV": -2.4}, "O 2p": {"electrons_per_atom": 5.1, "centre_eV": -3.25, "lower_mark_eV": -6.9, "upper_mark_eV": -0.7}}, "shares_within_0.3_eV_of_the_valence_band_top_percent": {"O 2p": 67, "Ag 4d": 29, "P 3p": 1, "the rest": 3}, "shares_within_0.3_eV_of_the_conduction_band_bottom_percent": {"Ag 4d": 49, "O 2p": 46, "P 3p": 1, "the rest": 4}, "shares_of_the_highest_filled_state_percent": {"O 2p": 65, "Ag 4d": 31, "P 3p": 1, "the rest": 3}, "shares_of_the_lowest_empty_state_percent": {"Ag 4d": 53, "O 2p": 41, "P 3p": 1, "the rest": 5}}, "ground_state": {"method": "r²SCAN", "program": "our DFT code", "energy_above_hull_meV_per_atom": 1, "magnetic_order": "antiferromagnetic"}, "notes_on_the_results": {"notes": ["The remaining notes are on the crystal's structure and ground state.", "Without a U, the gap in r²SCAN of a compound with moments on an open d shell can be several times too narrow."]}, "run_times": {"this_property": ["Our DFT code, r²SCAN single point with density of states (22 atoms, 144 k-points, 847-point k-mesh for the density of states, spin-polarised): 1.9 min on 16 vCPUs (AMD EPYC)."]}}